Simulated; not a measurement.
{"property": "nucleation of a metal on a surface: a small cluster, flat against heaped", "metal": "Ir", "atoms": 5, "substrate": "α-cristobalite SiO₂(101) with 4.9 single silanols per nm²", "series": ["Ir clusters on α-cristobalite SiO₂(101) with 4.9 single silanols per nm², by the number of atoms", "Clusters of 5 atoms on α-cristobalite SiO₂(101) with 4.9 single silanols per nm², by the metal", "Clusters of 5 Ir atoms, by the substrate"], "slab": "The slab was cut from the bulk crystal, with two sheets of tetrahedra. Its lowest layers are held at the bulk's places, and their cut bonds are capped with H. Its top was annealed with the learned potential PET-MAD-S 1.6, and r²SCAN+rVV10 then chose among several forms. Its cell has 112 atoms.", "method": "Plane-wave PAW DFT, with a dipole correction, a 2×2 k-mesh and 0.03 eV of Gaussian smearing, from which the energies are extrapolated to none. r²SCAN+rVV10 (cutoff 570 eV) chose the structures. PBEsol (510 eV) and rev-vdW-DF2 (510 eV) relaxed those again wherever they give a value, with no wider search. All are on r²SCAN+rVV10's lattice. In the DFT code each final energy had a search for lower electronic states with collinear spins, which doesn't try every magnetic order. There is no spin–orbit, zero-point or thermal term, and no vibrations were calculated. The free atom is in each method's lowest state, which needn't be the real atom's.", "search": "The learned potentials PET-MAD-S v1.6.0 and PET-OMat-S v1.0.0 (with D3) and a third one relaxed 550 random, grown and altered starts, and any that split or came within 4.3 Å of its periodic image was dropped. r²SCAN+rVV10 at 450 eV on a 1×1 k-mesh shifted off Γ began to relax 24 of their low structures, and went on with 9, of which 4 had the full settings. A potential also chose some of the relaxations' steps, but every structure here ends on DFT's own forces (at most 0.06 eV/Å, or 0.08 in the other relaxed methods).", "definitions": "A cluster is heaped if an atom sits on top of others, or stands over 1.2 Å above one and clearly further from the slab, so an upright one counts. Any other is called flat, and can be tilted, puckered or even three-dimensional. Either may be a saddle. One under which a bond of the slab has parted counts apart, as reacted. Reactions, alloying and defects weren't searched for. But for their difference, the energies are of the lower of flat and heaped, and a positive binding is a gain.", "known_errors": "This method missed our own marks against measurements. In r²SCAN+rVV10, dimers' binding on metals had a median error of 47% (0.09 eV; always guessing the measured median gives 34%), too strong in 6 of 14, with the right sign in 10 of 11 changes over 0.1 eV. Lone atoms' binding, nearly all on metals, had a median error of 26% (0.53 eV; always guessing the measured median gives 15%), too strong in 21 of 26, with the right sign in 48 of 62 changes over 0.1 eV. Whether the flat cluster of six is the lower gave the observed wetting in 50 of 59 pairs, and wrongly said 'wets' in 9 and 'does not wet' in 0, while guessing that metals alone are wetted gets 50. No nitride, silica or passivated face was among these. A search of twice the effort from another seed, on 25 random pairs of this sort, ended over 0.1 eV lower for 8 of 129 structures and as much higher for 1 (by at most 1.2 eV, or 11% of that one's binding against free atoms). It found 6 forms that the first hadn't, and missed 3. With a denser mesh (and a metal one layer thicker) or a wider sheet, the binding per atom of 12 clusters of four against free atoms moved by at most 0.09 eV (2%). Heaped less flat moved by at most 0.11 eV (10% of its mean size), but for one case whose new search missed the lowest heap, by 2.0 eV.", "doubts": ["Some of these results are doubtful; see the notes after them."], "note": "Its flat form's atoms differ in height by 1.0 Å, so that form isn't a level layer.", "energies_eV": {"heaped less flat, for the whole cluster (positive if flat is lower)": {"r²SCAN+rVV10": -0.21, "PBEsol": 0.07, "rev-vdW-DF2": 0.23}, "binding per atom, against lone adatoms": {"r²SCAN+rVV10": 2.7, "PBEsol": 2.6, "rev-vdW-DF2": 2.78}, "binding of the last atom, against a lone adatom": {"r²SCAN+rVV10": 3.2, "PBEsol": 2.93, "rev-vdW-DF2": 3.2}, "energy per atom over the bulk metal": {"r²SCAN+rVV10": 3.56, "PBEsol": 3.66, "rev-vdW-DF2": 3.41}, "binding per atom, against free atoms": {"r²SCAN+rVV10": 4.02, "PBEsol": 4.71, "rev-vdW-DF2": 4.3}, "binding against two clusters, of 3 and 2 atoms": {"r²SCAN+rVV10": 3.93, "PBEsol": 4.51, "rev-vdW-DF2": 4.27}}, "agreement_on_the_sign": {"heaped less flat, for the whole cluster (positive if flat is lower)": "the methods disagree", "binding per atom, against lone adatoms": "all 3 methods agree"}, "reacted_over_the_lowest_intact_in_r²SCAN+rVV10_eV": -1.11, "structures_in_r²SCAN+rVV10": {"surface_cell_ang": [[12.86, 0.0], [-2.05, 12.69]], "flat": {"shape": "planar", "raised_atoms": 0, "distances_between_neighbours_ang": [2.24, 2.3, 2.3, 2.3, 2.33, 3.24, 3.28], "each_atom's_nearest_in_the_slab_ang": ["O 2.16", "O 2.19", "H 2.65", "H 3.15", "H 2.33, H 2.57"], "heights_over_the_clean_slab's_highest_atom_but_H_ang": [1.49, 1.25, 1.93, 2.24, 1.89], "largest_move_of_a_slab_atom_but_H_ang": 0.49, "bader_charge_e": 0.03, "atoms'_Hirshfeld_moments_muB": [0.9, 0.3, -0.4, 0.1, 0.1], "moment_of_the_cell_muB": 1.0, "highest_filled_and_lowest_empty_level_on_the_mesh_from_the_vacuum_eV": [-5.03, -4.22], "binding_within_the_cluster_lifted_off_and_frozen_eV": 17.33, "binding_of_that_frozen_cluster_to_the_slab_eV": 2.54, "distance_to_its_periodic_image_ang": 7.4, "atoms_from_its_middle_ang": ["Ir -2.38 -0.01 -0.27", "Ir -0.76 -1.63 -0.51", "Ir 0.87 -0.10 0.17", "Ir -0.79 1.46 0.48", "Ir 3.07 0.27 0.13"], "nearest_slab_atoms_ang": ["O -4.11 -0.15 -1.55", "O -0.22 -3.46 -1.59", "H 4.43 -0.68 -1.50", "H 1.74 1.89 -1.35", "H 4.22 2.39 -1.36", "H -0.63 -4.31 -1.40", "H -5.00 -0.44 -1.28", "Si -0.15 -2.88 -3.15", "O -2.64 1.32 -3.10", "O -1.50 -2.10 -3.53", "O 1.14 -1.94 -3.13", "O 5.25 -0.81 -2.04", "Si -3.91 0.36 -3.14"]}, "heaped": {"shape": "three-dimensional", "raised_atoms": 1, "distances_between_neighbours_ang": [2.38, 2.4, 2.41, 2.43, 2.46, 2.46, 2.49, 2.57], "each_atom's_nearest_in_the_slab_ang": ["O 2.22", "O 4.44", "O 2.47, O 2.61", "O 2.24", "H 3.03"], "heights_over_the_clean_slab's_highest_atom_but_H_ang": [1.56, 3.06, 0.89, 1.23, 1.8], "largest_move_of_a_slab_atom_but_H_ang": 0.63, "bader_charge_e": -0.06, "atoms'_Hirshfeld_moments_muB": [1.2, 0.5, 0.6, 0.5, 1.9], "moment_of_the_cell_muB": 5.0, "highest_filled_and_lowest_empty_level_on_the_mesh_from_the_vacuum_eV": [-3.96, -3.26], "binding_within_the_cluster_lifted_off_and_frozen_eV": 17.82, "binding_of_that_frozen_cluster_to_the_slab_eV": 2.25, "distance_to_its_periodic_image_ang": 9.8, "atoms_from_its_middle_ang": ["Ir -0.42 -1.69 -0.15", "Ir -0.41 0.26 1.36", "Ir -1.48 0.47 -0.82", "Ir 0.63 1.52 -0.48", "Ir 1.68 -0.56 0.09"], "nearest_slab_atoms_ang": ["O -0.30 -3.38 -1.58", "O 1.76 2.61 -2.08", "O -3.76 -0.16 -1.52", "O -2.48 1.35 -3.05", "H 2.70 2.65 -1.80", "H -0.59 -4.29 -1.44", "H -3.89 -1.11 -1.38", "H 4.30 -0.69 -1.42", "Si -0.14 -2.75 -3.08", "Si -3.79 0.40 -3.06", "Si 1.52 1.91 -3.57", "O 1.18 -1.85 -3.11"]}, "reacted": {"shape": "three-dimensional", "distances_between_neighbours_ang": [2.29, 2.29, 2.32, 2.41, 2.44, 2.46, 3.3, 3.3], "each_atom's_nearest_in_the_slab_ang": ["O 2.17", "O 3.22", "Si 3.22", "O 2.16", "O 1.93"], "heights_over_the_clean_slab's_highest_atom_but_H_ang": [0.97, 1.48, 1.62, 0.89, 0.91], "slab_bonds_parted": {"O–Si": 1}, "largest_move_of_a_slab_atom_but_H_ang": 2.04, "bader_charge_e": -0.18, "atoms'_Hirshfeld_moments_muB": [0.3, 0.9, 0.8, 0.6, 0.3], "moment_of_the_cell_muB": 3.0, "highest_filled_and_lowest_empty_level_on_the_mesh_from_the_vacuum_eV": [-4.87, -4.33], "distance_to_its_periodic_image_ang": 9.5, "atoms_from_its_middle_ang": ["Ir 0.26 2.06 -0.20", "Ir 0.62 -1.19 0.31", "Ir -1.21 0.43 0.45", "Ir 2.01 0.53 -0.29", "Ir -1.69 -1.83 -0.26"], "nearest_slab_atoms_ang": ["O -3.01 -3.23 -0.21", "O 3.85 0.73 -1.39", "O 0.26 3.88 -1.37", "Si -1.43 -1.08 -2.39", "H -2.71 -4.02 -0.68", "H 0.81 4.62 -1.08", "H 4.71 0.83 -0.95", "H -4.45 -2.58 -0.91", "Si 0.16 3.49 -3.00", "O 1.08 2.20 -3.28", "O -0.15 -0.11 -2.63", "O -2.75 -0.26 -2.91", "O 2.38 -0.04 -3.47", "O -1.29 -2.31 -3.51", "Si 3.87 0.32 -3.03", "H 1.90 -4.23 -0.34"]}}, "lone_adatom": {"binding_against_the_free_atom_eV": {"r²SCAN+rVV10": 1.31, "PBEsol": 2.11, "rev-vdW-DF2": 1.53}, "in_r²SCAN+rVV10": {"each_atom's_nearest_in_the_slab_ang": ["H 2.03, O 2.08, O 2.15"], "heights_over_the_clean_slab's_highest_atom_but_H_ang": [-0.08], "largest_move_of_a_slab_atom_but_H_ang": 0.75, "bader_charge_e": 0.01, "atoms'_Hirshfeld_moments_muB": [0.9], "moment_of_the_cell_muB": 1.0, "highest_filled_and_lowest_empty_level_on_the_mesh_from_the_vacuum_eV": [-4.35, -3.08]}}, "free_atom's_unpaired_electrons": {"r²SCAN+rVV10": 3.0, "PBEsol": 3.0, "rev-vdW-DF2": 3.0, "HSE06+D3(BJ)": 3.0}, "bulk_metal_cohesive_energy_eV": {"r²SCAN+rVV10": 7.58, "PBEsol": 8.38, "rev-vdW-DF2": 7.71}, "clean_slab_in_r²SCAN+rVV10": {"band_edges_from_the_vacuum_on_a_2x2_mesh_through_Gamma_eV": [-8.31, -1.59]}, "other_runs": "Those of the lone adatom, the clean slab and the other references are in this pair's record of two atoms, and each smaller cluster's in its own.", "notes_on_the_results": {"doubts": ["Under the lone adatom, a slab atom over 4.5 Å away moved by 1.3 Å, so its energy may include a change of the surface itself.", "Under the flat cluster of 4, a slab atom over 4.5 Å away moved by 1.4 Å, so its energy may include a change of the surface itself.", "Under the flat cluster, a slab atom over 4.5 Å away moved by 1.5 Å, so its energy may include a change of the surface itself.", "Under the heaped cluster, a slab atom over 4.5 Å away moved by 1.3 Å, so its energy may include a change of the surface itself.", "With 1, 2, 3, 4 and 5 Ir a reacted structure lies lower in r²SCAN+rVV10, so the intact ones that the energies use are only metastable.", "The program questioned the state or energy of the flat cluster in r²SCAN+rVV10 (unconfirmed_state)."]}, "run_times": ["relaxations with a learned potential, and not DFT, 5 runs (117 atoms): 1 to 30 s each on one shared H100.", "search for a cluster's structures on the learned potential PET-MAD-S v1.6.0 (117 atoms): 1,510 s on 8 vCPUs (AMD EPYC).", "search for a cluster's structures on the learned potential PET-OMat-S v1.0.0 (117 atoms): 1,189 s on 8 vCPUs (Intel Xeon).", "r²SCAN+rVV10 points of a first look at a cluster, in the DFT code, 9 runs (117 atoms): 197 to 403 s each on 8 vCPUs (AMD EPYC).", "r²SCAN+rVV10 points of a first look at a cluster (first steps chosen on PET-MAD-S v1.6.0, corrected to them), in the DFT code, 8 runs (117 atoms): 239 to 375 s each on 8 vCPUs (AMD EPYC).", "r²SCAN+rVV10 points of a first look at a cluster (first steps chosen on PET-OMat-S v1.0.0, corrected to them), in the DFT code, 7 runs (117 atoms): 262 to 490 s each on 8 vCPUs (AMD EPYC, Intel Xeon).", "r²SCAN+rVV10 points that relax a cluster, in the DFT code, 4 runs (117 atoms): 233 to 392 s each on 8 vCPUs (AMD EPYC).", "r²SCAN+rVV10 points that relax a cluster (first steps chosen on PET-OMat-S v1.0.0, corrected to them), in the DFT code, 2 runs (117 atoms): 629 to 1,095 s each on 8 vCPUs (AMD EPYC).", "r²SCAN+rVV10 points that relax a cluster (first steps chosen on PET-MAD-S v1.6.0, corrected to them), in the DFT code, 3 runs (117 atoms): 295 to 449 s each on 8 vCPUs (AMD EPYC).", "r²SCAN+rVV10 points that relax a cluster, with the search for lower states, in the DFT code, 2 runs (117 atoms): 782 to 872 s each on 16 vCPUs (AMD EPYC).", "r²SCAN+rVV10 points that relax a cluster, with the search for lower states (first steps chosen on PET-MAD-S v1.6.0, corrected to them), in the DFT code (117 atoms): 704 s on 16 vCPUs (AMD EPYC).", "r²SCAN+rVV10 points that relax a cluster, with the search for lower states (first steps chosen on PET-OMat-S v1.0.0, corrected to them), in the DFT code (117 atoms): 1,336 s on 16 vCPUs (AMD EPYC).", "PBEsol points that relax a cluster, with the search for lower states, in the DFT code (117 atoms): 641 s on 16 vCPUs (Intel Xeon).", "rev-vdW-DF2 points that relax a cluster, with the search for lower states, in the DFT code (117 atoms): 1,088 s on 16 vCPUs (Intel Xeon).", "r²SCAN+rVV10 single points of a cluster lifted off its slab, with the search for lower states, in the DFT code, 2 runs (5 atoms): 732 to 990 s each on 8 vCPUs (Intel Xeon).", "PBEsol points that relax a cluster, with the search for lower states (first steps chosen on PET-MAD-S v1.6.0, corrected to them), in the DFT code (117 atoms): 1,321 s on 16 vCPUs (Intel Xeon).", "rev-vdW-DF2 points that relax a cluster, with the search for lower states (first steps chosen on PET-MAD-S v1.6.0, corrected to them), in the DFT code (117 atoms): 908 s on 16 vCPUs (Intel Xeon)."]}